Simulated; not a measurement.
{"material": "Pa-3 CuS₂(100) on I-42m Cu₂ZnGeSe₄(001)", "family": "metals on semiconductors and insulators", "design": {"substrate": "Cu2ZnGeSe4", "film": "CuS2", "fit": 1}, "method": "One abrupt interface between two stoichiometric slabs in vacuum, at 0 K, with the film strained to the substrate. Indices are on the axes of each space group's standard setting. Each crystal was relaxed beforehand in r²SCAN+rVV10 in VASP. The learned potential PET-MAD ranked its faces and endings, and with D3 chose the arrangement, and but for magnetic metals and some other magnets set the film's thinning and inner displacements and each slab's far face, which DFT holds as they are. r²SCAN+rVV10 in our DFT code (PAW, 480 eV, dipole correction) relaxed up to 6 Å on each side of the interface, and the same atoms of each slab alone, for up to three pairs of endings. The values are those of the pair with the highest work of separation less the cost of its two cuts, which is the potential's less what the bare slabs gain in DFT. Band edges are those of the unstrained bulk crystals in HSE06, plus any spin–orbit shift from r²SCAN in VASP, lined up by the atoms' potentials in each slab's middle, and followed to the interface along any field there.", "check_against_measurements": {"summary": "The barriers were compared with published measurements on 249 pairs, whatever face was measured and with a pair's two barriers related by its measured gap, and were 0.45 eV off for electrons and 0.53 for holes (root mean square), with the largest misses on wide gaps. Their differences between two substrates under one metal beat predicting none, though for electrons only narrowly without the gaps of over 5 eV, but those between two metals on one substrate didn't: they were 0.44 eV off against 0.38, though 70% of those measured at 0.2 eV or more had the right sign. The works were compared with those of 62 pairs, mostly from liquid drops on ceramics or glass and then raised by 28% (the median by which the solid metals' calculated surface energies exceed their liquids' measured surface tensions), and were 0.76 J/m² too high on average, most of all on nitrides, SiC and diamond, and their differences were worse than predicting none (1.04 against 0.54 J/m²). The dipole is unchecked. Where two metals' barriers were calculated to differ by 0.65 eV or more, the measured difference was typically a third of that, so a ranking of metals is the calculation's, and may not hold in real contacts. The 25 electron barriers that were calculated at 0.6 eV or less, with 1.5 eV or more for holes, were 0.5 eV too low on average. About a fifth of the library was added after this comparison: most of its magnets, ordered alloys and semimetals, every crystal of over 24 atoms, and those with Pr, Nd or a noble gas. Eleven electron barriers with those metals, seven of them Cr's, were then 0.77 eV off, or 0.43 without Cr on BN, which was 2.2 eV too low. Three more were stopped unfinished.", "properties": {"electron barrier": {"bar": "missed, with an error in a change of substrate of 0.63 eV, against a bar of 0.40 and 1.31 for predicting no change", "least_change_taken_as_resolved": "0.65 eV"}, "hole barrier": {"bar": "missed, with an error in a change of substrate of 0.80 eV, against a bar of 0.40 and 1.71 for predicting no change", "least_change_taken_as_resolved": "0.8 eV"}}, "failed": {"a barrier's change between two metals on one substrate": "an error of 0.44 eV, against a bar of 0.40 and 0.38 for predicting no change", "work of separation": "an error in a change of 1.04 J/m², against a bar of 0.45 and 0.54 for predicting no change"}}, "warnings": ["Nothing tests how far the two crystals would react in time, or whether this interface could be grown. Other faces, endings or oxygen contents can give very different values."], "caution": "Some of these results are doubtful; see the notes after them.", "substrate": {"formula": "Cu2ZnGeSe4", "space_group": "I-42m", "lattice_lengths_A": [5.562, 5.562, 11.136], "face": "(001)", "cells_in_the_ending": 1, "outer_planes_before_relaxing": "Cu, Se₂ at 1.3 Å, ZnGe at 2.8 Å (the cut goes through a plane of Cu₂, and leaves it partly filled, with Cu)", "on_the_relaxed_bare_face": "each element's outermost atom lies at a depth of 0.0 Å for Cu, 0.2 Å for Se, 1.6 Å for Zn and 1.7 Å for Ge", "hse06_gap_eV": 0.8, "r2scan_rvv10_gap_without_spin_orbit_coupling_eV": 0.11, "spin_orbit_coupling_included": true, "bare_ionisation_energy_eV": 5.18, "bare_electron_affinity_eV": 4.38}, "film": {"formula": "CuS2", "space_group": "Pa-3", "lattice_lengths_A": [5.761, 5.761, 5.761], "face": "(100)", "cells_in_the_ending": 1, "outer_planes_before_relaxing": "S₂, Cu₂ at 0.6 Å, S₂ at 1.2 Å, S₂ at 2.9 Å", "on_the_relaxed_bare_face": "each element's outermost atom lies at a depth of 0.0 Å for S and 0.8 Å for Cu", "note": "The lattice lengths are the unstrained crystal's, and the bare levels the strained film's.", "bare_work_function_eV": 5.18}, "fit": "1 cell of CuS₂(100) on 1 of Cu₂ZnGeSe₄(001), with [010] along [100], in 30.9 Å² and 56 atoms; the film is strained by −3.5% and −3.5% in the plane and +5.3% along its normal", "values": {"electron_barrier_eV": 0.45, "hole_barrier_eV": 0.34, "work_of_separation_J_per_m2": 0.64, "shortest_distance_across_A": 2.24, "interface_dipole_eV": 0.35}, "standard_errors": {"electron_barrier_eV": 0.2, "hole_barrier_eV": 0.2, "interface_dipole_eV": 0.2}, "definitions": {"electron_barrier_eV": "The substrate's conduction edge less the Fermi level.", "hole_barrier_eV": "The Fermi level less the substrate's valence edge.", "work_of_separation_J_per_m2": "The energy to part the interface into two relaxed slabs, with the film still strained.", "shortest_distance_across_A": "The shortest distance between an atom of the substrate and one of the film.", "interface_dipole_eV": "How far joining raises the film's levels against the substrate's, from where a common vacuum level puts them.", "standard_errors": "Rough allowances for tied endings, a field in a slab, charge in r²SCAN's bands or a semimetal's gap on the k-mesh. They aren't statistical, and leave out the method's own error."}, "search": ["the learned potential PET-MAD, with D3's dispersion, relaxed 32 placings, and has a work of separation of 0.71 J/m² for this one", "Cu₂ZnGeSe₄ ends, before relaxing and in one cell of its face, in Cu, Se₂ at 1.3 Å, ZnGe at 2.8 Å (the cut goes through a plane of Cu₂, and leaves it partly filled, with Cu)", "CuS₂ ends, before relaxing and in one cell of its face, in S₂, Cu₂ at 0.6 Å, S₂ at 1.2 Å, S₂ at 2.9 Å"], "other_endings": [], "bonding": "shortest distance across 2.24 Å (S–Cu, the film's atom first); contacts within 1.17 times their covalent radii and 0.7 Å of both atoms' shortest: S–Cu 6.5 per nm² at 2.24–2.70 Å, Cu–Cu 3.2 per nm² at 2.89 Å", "structure": {"cell_A": [[5.562, 0.0, 0.0], [0.0, 5.562, 0.0], [0.0, 0.0, 46.08]], "symbols": "Cu Se Se Zn Ge Se Se Cu Cu Se Se Zn Ge Se Se Cu Cu Se Se Zn Ge Se Se Cu Cu Se Se Zn Ge Se Se Cu S S Cu Cu S S S S Cu Cu S S S S Cu Cu S S S S Cu Cu S S", "substrate_atoms": 32, "positions_from_the_learned_potential_A": [[2.78, 0.02, 6.71], [1.17, 4.06, 6.9], [4.4, 1.51, 6.9], [2.78, 2.78, 8.31], [5.56, 5.56, 8.37], [4.18, 4.2, 9.81], [1.37, 1.36, 9.81], [5.56, 2.78, 11.15], [2.78, 5.56, 11.15], [4.14, 1.42, 12.5], [1.42, 4.14, 12.5], [5.56, 5.56, 13.94], [2.78, 2.78, 13.94], [1.42, 1.42, 15.37], [4.14, 4.14, 15.37], [2.78, 5.56, 16.72], [5.56, 2.78, 16.72], [1.36, 4.2, 18.06], [4.2, 1.36, 18.06], [2.78, 2.78, 19.5], [5.56, 5.56, 19.5], [4.2, 4.2, 20.94], [1.36, 1.36, 20.94], [0.0, 2.78, 22.29], [2.78, 5.56, 22.32], [4.16, 1.42, 23.63], [1.4, 4.14, 23.64], [5.56, 0.0, 25.13], [2.79, 2.78, 25.07], [1.55, 1.33, 26.51], [3.95, 4.29, 26.51], [0.12, 2.99, 27.27], [3.76, 3.95, 39.37], [2.14, 1.17, 39.37], [1.65, 3.3, 38.57], [4.26, 0.52, 38.56], [4.94, 2.73, 38.25], [0.97, 5.51, 38.25], [3.76, 5.47, 36.29], [2.15, 2.69, 36.29], [1.54, 0.5, 35.76], [4.36, 3.28, 35.75], [4.92, 1.09, 35.13], [0.98, 3.88, 35.14], [3.77, 3.88, 33.32], [2.14, 1.1, 33.31], [1.58, 3.29, 32.71], [4.32, 0.5, 32.68], [4.94, 2.7, 32.16], [0.98, 5.48, 32.16], [3.74, 5.51, 30.23], [2.19, 2.72, 30.2], [1.5, 0.55, 29.88], [4.43, 3.31, 29.9], [4.95, 1.15, 29.09], [0.99, 3.97, 29.11]], "relaxed_positions_A": [[2.78, 0.02, 6.71], [1.17, 4.06, 6.9], [4.4, 1.51, 6.9], [2.78, 2.78, 8.31], [5.56, 5.56, 8.37], [4.18, 4.2, 9.81], [1.37, 1.36, 9.81], [5.56, 2.78, 11.15], [2.78, 5.56, 11.15], [4.14, 1.42, 12.5], [1.42, 4.14, 12.5], [5.56, 5.56, 13.94], [2.78, 2.78, 13.94], [1.42, 1.42, 15.37], [4.14, 4.14, 15.37], [2.78, 5.56, 16.72], [5.56, 2.78, 16.72], [1.36, 4.2, 18.06], [4.2, 1.36, 18.06], [2.78, 2.78, 19.5], [5.56, 5.56, 19.5], [4.2, 4.2, 20.94], [1.36, 1.36, 20.94], [0.0, 2.78, 22.28], [2.78, 5.56, 22.3], [4.16, 1.42, 23.61], [1.4, 4.14, 23.62], [5.56, 0.01, 25.12], [2.79, 2.78, 25.04], [1.55, 1.34, 26.49], [3.95, 4.28, 26.49], [0.12, 3.0, 27.3], [3.76, 3.94, 39.35], [2.15, 1.16, 39.36], [1.65, 3.29, 38.55], [4.26, 0.51, 38.55], [4.94, 2.71, 38.24], [0.97, 5.5, 38.23], [3.76, 5.46, 36.27], [2.15, 2.68, 36.28], [1.55, 0.49, 35.75], [4.36, 3.27, 35.74], [4.92, 1.08, 35.12], [0.99, 3.87, 35.13], [3.77, 3.86, 33.33], [2.14, 1.08, 33.33], [1.58, 3.28, 32.74], [4.33, 0.5, 32.72], [4.94, 2.69, 32.16], [0.98, 5.47, 32.17], [3.75, 5.51, 30.26], [2.2, 2.72, 30.22], [1.51, 0.55, 29.88], [4.43, 3.31, 29.88], [4.96, 1.14, 29.11], [0.98, 3.96, 29.14]], "largest_force_eV_per_A": 0.025}, "notes_on_the_results": {"known_limit": "Against measurements of liquid metals on crystals with a gap, this method's works of separation did worse than predicting no change. They are those of ideal, clean faces, and can be many times the measured ones, above all on diamond, SiC and nitrides. Our DFT code often warns that a k-mesh, which is shifted off Γ, lacks the crystal's symmetry. For 107 bulk crystals with that warning, the HSE06 gaps were within 0.1 eV of VASP's. Its effect on the slabs is untested. ", "warnings": ["Cu₂ZnGeSe₄'s bare levels, and so the dipole, are those of its partly filled plane, and may be far from a real surface's. So may the line-up, where the crystals hardly bond.", "The Fermi level has reached r²SCAN's own valence band, whose carriers hold it back, so the barriers are less sure. The edges are read just behind the relaxed atoms."]}, "run_times": ["structure search with the learned potential PET-MAD and D3 (56 atoms): 128 s on 16 vCPUs (AMD EPYC).", "r²SCAN+rVV10 potentials and edges of a bulk crystal in our DFT code (8 atoms): 9 s on 16 vCPUs (Intel Xeon).", "HSE06 band edges of a bulk crystal in our DFT code (8 atoms): 12 s on 16 vCPUs (AMD EPYC).", "r²SCAN+rVV10 relaxation of a slab in our DFT code, 3 runs (24 to 56 atoms): 33 to 133 s each on 16 vCPUs (AMD EPYC).", "r²SCAN+rVV10 single point of a slab in our DFT code, 3 runs (24 to 56 atoms): 15 to 91 s each on 16 vCPUs (AMD EPYC)."]}